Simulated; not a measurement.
{"series": "Diffusion of H as an interstitial along interfaces of Al3Sc (L12)", "what_changes": "the liner or cap", "about": "These values are gathered from the members' own records, and the series may have further members that aren't given here. A pair of members is compared in the methods that have both. The methods disagree on it if two put it in opposite orders, each by more than any stated margin, and it's otherwise too close to tell if one is within that margin. Signs are counted likewise. A percentage is null where the mean size is within the margin. Agreement between methods doesn't show that they're right.", "quantities": [{"quantity": "migration barrier in the easiest direction, in eV", "methods_and_checks": [{"for": ["coincidence interface of Al3Sc(111) with N-terminated TiN(111)", "coincidence interface of Al3Sc(111) with N-terminated wurtzite AlN(000-1)", "coincidence interface of Al3Sc(111) with O-terminated α-quartz SiO2(0001)", "coincidence interface of Al3Sc(111) with Ru(0001)", "coincidence interface of Al3Sc(111) with Si-terminated 3C-SiC(111)", "coincidence interface of Al3Sc(111) with Ti(0001)", "coincidence interface of Al3Sc(111) with Ti-terminated TiN(111)"], "about": "r²SCAN forms and saddles in the DFT code, from a learned potential's search, with the other methods as single points on those structures, scaled to their own lattices. They're at 0 K, with one defect in a small periodic cell. Each migration barrier counts from the lowest state in its own cell, so an interface that binds the mover can have a higher one than the crystal and still carry more. A migration barrier leaves out the cost of forming the defect. Antisites weren't sought beside a guest, while one of the host's own defects stands for any small group that was found with that atom less or more. Guests weren't tried inside the liner or cap. This sort missed its lab check, of activation energies along wires' interfaces. Differences between liners or caps were off by 0.39 eV, or 128% of their measured size. Real liners and caps are often amorphous, and ours are crystals."}, {"for": ["coincidence interface of Al3Sc(111) with hcp Co(0001)"], "about": "Each migration barrier counts from the lowest state in its own cell, so an interface that binds the mover can have a higher one than the crystal and still carry more. A migration barrier leaves out the cost of forming the defect. Antisites weren't sought beside a guest, while one of the host's own defects stands for any small group that was found with that atom less or more. Guests weren't tried inside the liner or cap. This sort missed its lab check, of activation energies along wires' interfaces. Differences between liners or caps were off by 0.39 eV, or 128% of their measured size. Real liners and caps are often amorphous, and ours are crystals."}, {"for": ["coincidence interface of Al3Sc(111) with two sheets of graphene"], "about": "r²SCAN+rVV10 forms and saddles in the DFT code, from a learned potential's search, with the other methods as single points on those structures, scaled to their own lattices. They're at 0 K, with one defect in a small periodic cell. Each migration barrier counts from the lowest state in its own cell, so an interface that binds the mover can have a higher one than the crystal and still carry more. A migration barrier leaves out the cost of forming the defect. Antisites weren't sought beside a guest, while one of the host's own defects stands for any small group that was found with that atom less or more. Guests weren't tried inside the liner or cap. This sort missed its lab check, of activation energies along wires' interfaces. Differences between liners or caps were off by 0.39 eV, or 128% of their measured size. Real liners and caps are often amorphous, and ours are crystals."}], "members": [{"member": "coincidence interface of Al3Sc(111) with N-terminated TiN(111)", "r²SCAN": 0.76, "PBEsol": 0.63, "RPBE": 0.67}, {"member": "coincidence interface of Al3Sc(111) with N-terminated wurtzite AlN(000-1)", "note": "Unlike atoms of the wire have changed places beside the clean interface, so some may lie on the other element's sites. Sites here are named by their atoms in the clean cell. So a guest or vacancy in such an atom's place is really on the other sublattice, and its binding includes that antisite's removal, while the other element in its place restores the crystal's order.", "r²SCAN": 0.71, "PBEsol": 0.73, "RPBE": 0.67}, {"member": "coincidence interface of Al3Sc(111) with O-terminated α-quartz SiO2(0001)", "r²SCAN": 1.05, "PBEsol": 0.9, "RPBE": 0.94}, {"member": "coincidence interface of Al3Sc(111) with Ru(0001)", "r²SCAN": 0.39, "PBEsol": 0.43, "RPBE": 0.36}, {"member": "coincidence interface of Al3Sc(111) with Si-terminated 3C-SiC(111)", "r²SCAN": 0.8, "PBEsol": 0.65, "RPBE": 0.71}, {"member": "coincidence interface of Al3Sc(111) with Ti(0001)", "r²SCAN": 0.9, "PBEsol": 0.81, "RPBE": 0.81}, {"member": "coincidence interface of Al3Sc(111) with Ti-terminated TiN(111)", "r²SCAN": 1.22, "PBEsol": 1.14, "RPBE": 1.11}, {"member": "coincidence interface of Al3Sc(111) with hcp Co(0001)"}, {"member": "coincidence interface of Al3Sc(111) with two sheets of graphene", "r²SCAN+rVV10": 0.95, "rev-vdW-DF2": 0.9, "RPBE+D4": 0.94}]}, {"quantity": "segregation energy of the lowest state, in eV (negative where it's bound)", "methods_and_checks": [{"for": ["coincidence interface of Al3Sc(111) with N-terminated TiN(111)", "coincidence interface of Al3Sc(111) with N-terminated wurtzite AlN(000-1)", "coincidence interface of Al3Sc(111) with O-terminated α-quartz SiO2(0001)", "coincidence interface of Al3Sc(111) with Ru(0001)", "coincidence interface of Al3Sc(111) with Si-terminated 3C-SiC(111)", "coincidence interface of Al3Sc(111) with Ti(0001)", "coincidence interface of Al3Sc(111) with Ti-terminated TiN(111)"], "about": "r²SCAN forms and saddles in the DFT code, from a learned potential's search, with the other methods as single points on those structures, scaled to their own lattices. They're at 0 K, with one defect in a small periodic cell. Each migration barrier counts from the lowest state in its own cell, so an interface that binds the mover can have a higher one than the crystal and still carry more. A migration barrier leaves out the cost of forming the defect. Antisites weren't sought beside a guest, while one of the host's own defects stands for any small group that was found with that atom less or more. Guests weren't tried inside the liner or cap. This sort missed its lab check, of activation energies along wires' interfaces. Differences between liners or caps were off by 0.39 eV, or 128% of their measured size. Real liners and caps are often amorphous, and ours are crystals."}, {"for": ["coincidence interface of Al3Sc(111) with hcp Co(0001)"], "about": "Each migration barrier counts from the lowest state in its own cell, so an interface that binds the mover can have a higher one than the crystal and still carry more. A migration barrier leaves out the cost of forming the defect. Antisites weren't sought beside a guest, while one of the host's own defects stands for any small group that was found with that atom less or more. Guests weren't tried inside the liner or cap. This sort missed its lab check, of activation energies along wires' interfaces. Differences between liners or caps were off by 0.39 eV, or 128% of their measured size. Real liners and caps are often amorphous, and ours are crystals."}, {"for": ["coincidence interface of Al3Sc(111) with two sheets of graphene"], "about": "r²SCAN+rVV10 forms and saddles in the DFT code, from a learned potential's search, with the other methods as single points on those structures, scaled to their own lattices. They're at 0 K, with one defect in a small periodic cell. Each migration barrier counts from the lowest state in its own cell, so an interface that binds the mover can have a higher one than the crystal and still carry more. A migration barrier leaves out the cost of forming the defect. Antisites weren't sought beside a guest, while one of the host's own defects stands for any small group that was found with that atom less or more. Guests weren't tried inside the liner or cap. This sort missed its lab check, of activation energies along wires' interfaces. Differences between liners or caps were off by 0.39 eV, or 128% of their measured size. Real liners and caps are often amorphous, and ours are crystals."}], "members": [{"member": "coincidence interface of Al3Sc(111) with N-terminated TiN(111)", "r²SCAN": -0.9, "PBEsol": -0.77, "RPBE": -0.78}, {"member": "coincidence interface of Al3Sc(111) with N-terminated wurtzite AlN(000-1)", "note": "Unlike atoms of the wire have changed places beside the clean interface, so some may lie on the other element's sites. Sites here are named by their atoms in the clean cell. So a guest or vacancy in such an atom's place is really on the other sublattice, and its binding includes that antisite's removal, while the other element in its place restores the crystal's order.", "r²SCAN": -1.03, "PBEsol": -0.98, "RPBE": -0.96}, {"member": "coincidence interface of Al3Sc(111) with O-terminated α-quartz SiO2(0001)", "r²SCAN": -1.41, "PBEsol": -1.08, "RPBE": -1.23}, {"member": "coincidence interface of Al3Sc(111) with Ru(0001)", "r²SCAN": -0.64, "PBEsol": -0.65, "RPBE": -0.61}, {"member": "coincidence interface of Al3Sc(111) with Si-terminated 3C-SiC(111)", "r²SCAN": -0.96, "PBEsol": -0.74, "RPBE": -0.84}, {"member": "coincidence interface of Al3Sc(111) with Ti(0001)", "r²SCAN": -1.48, "PBEsol": -1.34, "RPBE": -1.34}, {"member": "coincidence interface of Al3Sc(111) with Ti-terminated TiN(111)", "r²SCAN": -1.42, "PBEsol": -1.31, "RPBE": -1.29}, {"member": "coincidence interface of Al3Sc(111) with hcp Co(0001)"}, {"member": "coincidence interface of Al3Sc(111) with two sheets of graphene", "r²SCAN+rVV10": -1.23, "rev-vdW-DF2": -1.1, "RPBE+D4": -1.09}]}, {"quantity": "migration barrier in the easiest direction less the perfect crystal's, in eV", "methods_and_checks": [{"for": ["coincidence interface of Al3Sc(111) with N-terminated TiN(111)", "coincidence interface of Al3Sc(111) with N-terminated wurtzite AlN(000-1)", "coincidence interface of Al3Sc(111) with O-terminated α-quartz SiO2(0001)", "coincidence interface of Al3Sc(111) with Ru(0001)", "coincidence interface of Al3Sc(111) with Si-terminated 3C-SiC(111)", "coincidence interface of Al3Sc(111) with Ti(0001)", "coincidence interface of Al3Sc(111) with Ti-terminated TiN(111)"], "about": "r²SCAN forms and saddles in the DFT code, from a learned potential's search, with the other methods as single points on those structures, scaled to their own lattices. They're at 0 K, with one defect in a small periodic cell. Each migration barrier counts from the lowest state in its own cell, so an interface that binds the mover can have a higher one than the crystal and still carry more. A migration barrier leaves out the cost of forming the defect. Antisites weren't sought beside a guest, while one of the host's own defects stands for any small group that was found with that atom less or more. Guests weren't tried inside the liner or cap. This sort missed its lab check, of activation energies along wires' interfaces. Differences between liners or caps were off by 0.39 eV, or 128% of their measured size. Real liners and caps are often amorphous, and ours are crystals."}, {"for": ["coincidence interface of Al3Sc(111) with hcp Co(0001)"], "about": "Each migration barrier counts from the lowest state in its own cell, so an interface that binds the mover can have a higher one than the crystal and still carry more. A migration barrier leaves out the cost of forming the defect. Antisites weren't sought beside a guest, while one of the host's own defects stands for any small group that was found with that atom less or more. Guests weren't tried inside the liner or cap. This sort missed its lab check, of activation energies along wires' interfaces. Differences between liners or caps were off by 0.39 eV, or 128% of their measured size. Real liners and caps are often amorphous, and ours are crystals."}, {"for": ["coincidence interface of Al3Sc(111) with two sheets of graphene"], "about": "r²SCAN+rVV10 forms and saddles in the DFT code, from a learned potential's search, with the other methods as single points on those structures, scaled to their own lattices. They're at 0 K, with one defect in a small periodic cell. Each migration barrier counts from the lowest state in its own cell, so an interface that binds the mover can have a higher one than the crystal and still carry more. A migration barrier leaves out the cost of forming the defect. Antisites weren't sought beside a guest, while one of the host's own defects stands for any small group that was found with that atom less or more. Guests weren't tried inside the liner or cap. This sort missed its lab check, of activation energies along wires' interfaces. Differences between liners or caps were off by 0.39 eV, or 128% of their measured size. Real liners and caps are often amorphous, and ours are crystals."}], "members": [{"member": "coincidence interface of Al3Sc(111) with N-terminated TiN(111)", "r²SCAN": 0.6, "PBEsol": 0.43, "RPBE": 0.53}, {"member": "coincidence interface of Al3Sc(111) with N-terminated wurtzite AlN(000-1)", "note": "Unlike atoms of the wire have changed places beside the clean interface, so some may lie on the other element's sites. Sites here are named by their atoms in the clean cell. So a guest or vacancy in such an atom's place is really on the other sublattice, and its binding includes that antisite's removal, while the other element in its place restores the crystal's order.", "r²SCAN": 0.56, "PBEsol": 0.53, "RPBE": 0.53}, {"member": "coincidence interface of Al3Sc(111) with O-terminated α-quartz SiO2(0001)", "r²SCAN": 0.89, "PBEsol": 0.71, "RPBE": 0.8}, {"member": "coincidence interface of Al3Sc(111) with Ru(0001)", "r²SCAN": 0.24, "PBEsol": 0.23, "RPBE": 0.21}, {"member": "coincidence interface of Al3Sc(111) with Si-terminated 3C-SiC(111)", "r²SCAN": 0.65, "PBEsol": 0.45, "RPBE": 0.57}, {"member": "coincidence interface of Al3Sc(111) with Ti(0001)", "r²SCAN": 0.74, "PBEsol": 0.61, "RPBE": 0.67}, {"member": "coincidence interface of Al3Sc(111) with Ti-terminated TiN(111)", "r²SCAN": 1.06, "PBEsol": 0.94, "RPBE": 0.97}, {"member": "coincidence interface of Al3Sc(111) with hcp Co(0001)"}, {"member": "coincidence interface of Al3Sc(111) with two sheets of graphene", "r²SCAN+rVV10": 0.79, "rev-vdW-DF2": 0.75, "RPBE+D4": 0.74}]}, {"quantity": "activation energy of that mover's dilute flux in the easiest direction less the perfect crystal's, in eV (with the segregation energy counted)", "methods_and_checks": [{"for": ["coincidence interface of Al3Sc(111) with N-terminated TiN(111)", "coincidence interface of Al3Sc(111) with N-terminated wurtzite AlN(000-1)", "coincidence interface of Al3Sc(111) with O-terminated α-quartz SiO2(0001)", "coincidence interface of Al3Sc(111) with Ru(0001)", "coincidence interface of Al3Sc(111) with Si-terminated 3C-SiC(111)", "coincidence interface of Al3Sc(111) with Ti(0001)", "coincidence interface of Al3Sc(111) with Ti-terminated TiN(111)"], "about": "r²SCAN forms and saddles in the DFT code, from a learned potential's search, with the other methods as single points on those structures, scaled to their own lattices. They're at 0 K, with one defect in a small periodic cell. Each migration barrier counts from the lowest state in its own cell, so an interface that binds the mover can have a higher one than the crystal and still carry more. A migration barrier leaves out the cost of forming the defect. Antisites weren't sought beside a guest, while one of the host's own defects stands for any small group that was found with that atom less or more. Guests weren't tried inside the liner or cap. This sort missed its lab check, of activation energies along wires' interfaces. Differences between liners or caps were off by 0.39 eV, or 128% of their measured size. Real liners and caps are often amorphous, and ours are crystals."}, {"for": ["coincidence interface of Al3Sc(111) with hcp Co(0001)"], "about": "Each migration barrier counts from the lowest state in its own cell, so an interface that binds the mover can have a higher one than the crystal and still carry more. A migration barrier leaves out the cost of forming the defect. Antisites weren't sought beside a guest, while one of the host's own defects stands for any small group that was found with that atom less or more. Guests weren't tried inside the liner or cap. This sort missed its lab check, of activation energies along wires' interfaces. Differences between liners or caps were off by 0.39 eV, or 128% of their measured size. Real liners and caps are often amorphous, and ours are crystals."}, {"for": ["coincidence interface of Al3Sc(111) with two sheets of graphene"], "about": "r²SCAN+rVV10 forms and saddles in the DFT code, from a learned potential's search, with the other methods as single points on those structures, scaled to their own lattices. They're at 0 K, with one defect in a small periodic cell. Each migration barrier counts from the lowest state in its own cell, so an interface that binds the mover can have a higher one than the crystal and still carry more. A migration barrier leaves out the cost of forming the defect. Antisites weren't sought beside a guest, while one of the host's own defects stands for any small group that was found with that atom less or more. Guests weren't tried inside the liner or cap. This sort missed its lab check, of activation energies along wires' interfaces. Differences between liners or caps were off by 0.39 eV, or 128% of their measured size. Real liners and caps are often amorphous, and ours are crystals."}], "members": [{"member": "coincidence interface of Al3Sc(111) with N-terminated TiN(111)", "r²SCAN": -0.3, "PBEsol": -0.34, "RPBE": -0.25}, {"member": "coincidence interface of Al3Sc(111) with N-terminated wurtzite AlN(000-1)", "note": "Unlike atoms of the wire have changed places beside the clean interface, so some may lie on the other element's sites. Sites here are named by their atoms in the clean cell. So a guest or vacancy in such an atom's place is really on the other sublattice, and its binding includes that antisite's removal, while the other element in its place restores the crystal's order.", "r²SCAN": -0.48, "PBEsol": -0.44, "RPBE": -0.44}, {"member": "coincidence interface of Al3Sc(111) with O-terminated α-quartz SiO2(0001)", "r²SCAN": -0.52, "PBEsol": -0.38, "RPBE": -0.43}, {"member": "coincidence interface of Al3Sc(111) with Ru(0001)", "r²SCAN": -0.41, "PBEsol": -0.42, "RPBE": -0.4}, {"member": "coincidence interface of Al3Sc(111) with Si-terminated 3C-SiC(111)", "r²SCAN": -0.32, "PBEsol": -0.29, "RPBE": -0.28}, {"member": "coincidence interface of Al3Sc(111) with Ti(0001)", "r²SCAN": -0.74, "PBEsol": -0.73, "RPBE": -0.67}, {"member": "coincidence interface of Al3Sc(111) with Ti-terminated TiN(111)", "r²SCAN": -0.36, "PBEsol": -0.37, "RPBE": -0.32}, {"member": "coincidence interface of Al3Sc(111) with hcp Co(0001)"}, {"member": "coincidence interface of Al3Sc(111) with two sheets of graphene", "r²SCAN+rVV10": -0.44, "rev-vdW-DF2": -0.36, "RPBE+D4": -0.35}]}]}